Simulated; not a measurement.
{"formula": "Cs3Ca2At2Cl5", "space_group": "I4/mmm", "property": "Bader charges", "method": {"name": "r²SCAN+rVV10, with Bader's analysis of the density", "program": "our DFT code", "known_error": "In our tests on over 100 crystals, our DFT code's and VASP's mean charges of an element differed by 0.01 e in the median, and by about 0.3 e at most, in perchlorates, where our DFT code's match a calculation with all the electrons."}, "notes": ["Sites are numbered by element in the order of the structure's list, and are given only where an element's atoms differ by 0.05 e or more.", "A Bader charge is not an oxidation state: in a salt it's usually smaller, and in an alloy it also counts how the atoms share the space.", "Our own script averages the atoms' charges, and gives any maximum of the density on a bond between two like atoms of a non-metal or metalloid to those atoms.", "The values leave out spin–orbit coupling.", "The remaining notes are on the crystal's structure and ground state.", "Nearly all the compounds of At from which the hull is built are copies of like elements' compounds, so a missing competing phase is likelier than usual.", "Spin–orbit coupling, left out unless a result names it, is strong in At. In our r²SCAN tests it raised four astatides' formation energies by 0.2 eV per At atom, lowered KAtF₄'s by as much, and narrowed the astatides' gaps by up to 0.9 eV.", "The gap in r²SCAN+rVV10 is typically 20 to 30% too narrow, by our tests.", "With spin–orbit coupling a gap in r²SCAN+rVV10 is usually too narrow, so it needn't be nearer the real one than the gap without."], "structure": {"cell": {"a": 5.424, "c": 29.764}, "sites": [["Cs", "2a", 0, 0, 0], ["Cs", "4e", 0, 0, 0.1704], ["Ca", "4e", 0, 0, 0.4097], ["At", "4e", 0, 0, 0.3019], ["Cl", "2b", 0, 0, 0.5], ["Cl", "8g", 0, 0.5, 0.0875]], "relaxed_in": "r²SCAN+rVV10", "starting_structure": "a guess, made by putting other elements into another crystal's structure, with its cell estimated from like compounds, by learned potentials and a fit to DFT's volumes"}, "values": {"mean_charges_e": {"Cs": 0.84, "Ca": 1.58, "At": -0.76, "Cl": -0.83}, "charges_of_unlike_sites_e": {"Cs1": 0.88, "Cs2": 0.81}, "mean_basin_volumes_Å3": {"Cs": 38.6, "Ca": 13.2, "At": 63.0, "Cl": 33.7}}, "ground_state": {"method": "r²SCAN+rVV10", "program": "our DFT code", "energy_above_hull_meV_per_atom": 0, "magnetic_order": "none"}, "run_times": {"this_property": ["Our DFT code, r²SCAN+rVV10 single point with Bader charges (12 atoms, 100 k-points): 49 s on 4 vCPUs (Intel Xeon)."]}}